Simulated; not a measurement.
{"subject": "Diffusion of the Sc vacancy along the Σ5 (210)[001] symmetric tilt boundary of Al3Sc (L12)", "series": ["Vacancies, alone or with a guest, diffusing along the Σ5 (210)[001] symmetric tilt boundary of Al3Sc (L12), in which the moving element changes", "Diffusion of the Sc vacancy along grain boundaries of Al3Sc (L12), in which the boundary changes"], "method": "Plane-wave PAW r²SCAN, at a cutoff of 330 eV, with no spin–orbit coupling, zero-point energy, tunnelling or entropy. The periodic cell has 168 sites and one defect, 9.1 Å from its images. Its size is fixed, as are the atoms at its second boundary, 13.2 Å away. The perfect crystal's cell has 108 sites, and meshes that are about as dense. A learned potential proposed the defect's forms and the hops between them, some of several atoms at once, within about 4.5 Å of the boundary. An optimiser of ours then relaxed on r²SCAN's forces the forms that might be lowest, and the forms and saddles of the lowest routes, aiming at 0.03 eV/Å, on 3 k-points and with a Gaussian smearing of 0.25 eV. Those runs had no spin. Hops in which atoms pass from site to site in a ring round the cell, or that take an antisite about half its width from the rest of the defect, were left out. Each relaxed hop was traced from end to end, in steps that move no atom by more than about 1 Å, so a short one may have no points but its ends and its top. No frequencies were calculated. Each energy is a single point on 18 k-points, with a search for lower electronic states, extrapolated from a smearing of 0.15 eV. There the program solves a few k-points and interpolates to the rest, and the search's trials take a coarser mesh. The other methods are such single points on r²SCAN's deciding structures, on 18 k-points, scaled to their own volume of Al3Sc: PBEsol (300 eV, lengths × 0.9961) and RPBE (300 eV, lengths × 1.0128). Lengths, charges and moments are r²SCAN's. A route is a chain of hops that carries the defect on without end, at least partly along the named direction, and its migration barrier is its highest point over that defect's lowest form. Either element could hop into the vacancy, making antisites near it (up to three in the search's starts), so the defect is any such group that lacks one Sc atom, and it travels whole. Routes that need a second vacancy are left out. The clean boundary has the crystal's composition, and a strongly bound defect may mean that a real one doesn't. Each migration barrier counts from the lowest state in its own cell, so where the boundary binds the mover it can have a higher one than the crystal and still carry more.", "known_errors": "In random cases without a gap, a second search, twice as hard and on another potential, changed the easiest direction's value by 0.03 eV on average (2% of the mean value), and by over 0.1 eV in 4 of 32, and the other direction's by 0.02 eV on average (1% of the mean value), and by over 0.1 eV in 3 of 32. In tests, mostly of metals' grain boundaries, a new search in a cell of about twice the area changed the easiest direction's value by 0.15 eV on average (8% of the mean value), and by over 0.1 eV in 7 of 12, and the other direction's by 0.13 eV on average (6% of the mean value), and by over 0.1 eV in 3 of 11. One ordered boundary or interface at 0 K isn't a real one, which is more disordered and has many routes. ", "lab_check": "Too few measurements could be compared to pass or fail our migration barriers in conducting compounds. The mean error of r²SCAN was 1.56 eV for 3 loosely measured activation energies of guests in films of TiN (205% of their size, with all of ours too high). Such measurements disagree widely, and a film may have open gaps between its grains.", "clean_boundary": {"method": "r²SCAN", "crystal": "L12", "sigma": 5, "disorientation_deg": 36.87, "energy_J_m2": 0.9, "excess_volume_A": 0.41, "work_of_separation_J_m2": 2.28, "roomiest_hole_radius_A": 2.34, "roomiest_hole_radius_in_the_bulk_A": 2.04, "repeat_in_coincidence_cells": 1, "found_by": "A search of 1,721 trials on interatomic potentials, ranked by the learned PET-MAD, varied the grains' slide, the boundary's number of atoms and its repeat, at the crystal's composition. r²SCAN relaxed the lowest candidates, and this is the lowest of those that ended soundly, or the simplest that ties with it. Another form lies within 3% of its energy."}, "in_the_perfect_crystal": [{"defect": "the Sc vacancy", "searched": {"PET-MAD": {"starts": 95, "forms": 62, "paths": 66}, "r²SCAN": {"forms": 9, "paths": 3}}, "forms": [{"form": "A", "emptiest_Sc_site_before_it_was_emptied": {"neighbours_A": {"Al": [2.89, 2.89, 2.89, 2.89, 2.89, 2.89, 2.89, 2.89, 2.89, 2.89, 2.89, 2.89]}, "next_atom_beyond_those_A": 4.09, "Voronoi_volume_A3": 17.1}, "nearest_atom_to_that_site_now_A": 2.82, "over_the_lowest_form_eV": {"r²SCAN": 0.0}}, {"form": "B", "antisites": ["Al on Sc, 2.9 Å from the empty site"], "element_of_the_empty_site": "Al", "emptiest_Al_site_before_it_was_emptied": {"neighbours_A": {"Al": [2.89, 2.89, 2.89, 2.89, 2.89, 2.89, 2.89, 2.89], "Sc": [2.89, 2.89, 2.89, 2.89]}, "next_atom_beyond_those_A": 4.09, "Voronoi_volume_A3": 17.1}, "nearest_atom_to_that_site_now_A": 2.63, "over_the_lowest_form_eV": {"r²SCAN": 1.62}}, {"form": "C", "antisites": ["Al on Sc, 5.0 Å from the empty site"], "element_of_the_empty_site": "Al", "emptiest_Al_site_before_it_was_emptied": {"neighbours_A": {"Al": [2.89, 2.89, 2.89, 2.89, 2.89, 2.89, 2.89, 2.89], "Sc": [2.89, 2.89, 2.89, 2.89]}, "next_atom_beyond_those_A": 4.09, "Voronoi_volume_A3": 17.1}, "nearest_atom_to_that_site_now_A": 2.86, "over_the_lowest_form_eV": {"r²SCAN": 1.8}}, {"form": "D", "antisites": ["Al on Sc, 4.1 Å from the empty site", "Sc on Al, 2.9 Å from the empty site"], "element_of_the_empty_site": "Sc", "emptiest_Sc_site_before_it_was_emptied": {"neighbours_A": {"Al": [2.89, 2.89, 2.89, 2.89, 2.89, 2.89, 2.89, 2.89, 2.89, 2.89, 2.89, 2.89]}, "next_atom_beyond_those_A": 4.09, "Voronoi_volume_A3": 17.1}, "nearest_atom_to_that_site_now_A": 2.64, "over_the_lowest_form_eV": {"r²SCAN": 2.86}}, {"form": "E", "antisites": ["Al on Sc, 4.1 Å from the empty site", "Sc on Al, 5.0 Å from the empty site"], "element_of_the_empty_site": "Sc", "emptiest_Sc_site_before_it_was_emptied": {"neighbours_A": {"Al": [2.89, 2.89, 2.89, 2.89, 2.89, 2.89, 2.89, 2.89, 2.89, 2.89, 2.89, 2.89]}, "next_atom_beyond_those_A": 4.09, "Voronoi_volume_A3": 17.1}, "nearest_atom_to_that_site_now_A": 2.8, "over_the_lowest_form_eV": {"r²SCAN": 2.98}}, {"form": "F", "antisites": ["Al on Sc, 5.8 Å from the empty site", "Sc on Al, 2.9 Å from the empty site"], "element_of_the_empty_site": "Sc", "emptiest_Sc_site_before_it_was_emptied": {"neighbours_A": {"Al": [2.89, 2.89, 2.89, 2.89, 2.89, 2.89, 2.89, 2.89, 2.89, 2.89, 2.89, 2.89]}, "next_atom_beyond_those_A": 4.09, "Voronoi_volume_A3": 17.1}, "nearest_atom_to_that_site_now_A": 2.76, "over_the_lowest_form_eV": {"r²SCAN": 3.02}}, {"form": "G", "antisites": ["Al on Sc, 5.8 Å from the empty site", "Sc on Al, 5.0 Å from the empty site"], "element_of_the_empty_site": "Sc", "emptiest_Sc_site_before_it_was_emptied": {"neighbours_A": {"Al": [2.89, 2.89, 2.89, 2.89, 2.89, 2.89, 2.89, 2.89, 2.89, 2.89, 2.89, 2.89]}, "next_atom_beyond_those_A": 4.09, "Voronoi_volume_A3": 17.1}, "nearest_atom_to_that_site_now_A": 2.8, "over_the_lowest_form_eV": {"r²SCAN": 3.03}}, {"form": "H", "antisites": ["Al on Sc, 4.1 Å from the empty site", "Sc on Al, 2.9 Å from the empty site"], "element_of_the_empty_site": "Sc", "emptiest_Sc_site_before_it_was_emptied": {"neighbours_A": {"Al": [2.89, 2.89, 2.89, 2.89, 2.89, 2.89, 2.89, 2.89, 2.89, 2.89, 2.89, 2.89]}, "next_atom_beyond_those_A": 4.09, "Voronoi_volume_A3": 17.1}, "nearest_atom_to_that_site_now_A": 2.55, "over_the_lowest_form_eV": {"r²SCAN": 3.15}}, {"form": "I", "antisites": ["Al on Sc, 2.9 Å from the empty site", "Al on Sc, 2.9 Å from the empty site", "Sc on Al, 4.1 Å from the empty site"], "element_of_the_empty_site": "Al", "emptiest_Al_site_before_it_was_emptied": {"neighbours_A": {"Al": [2.89, 2.89, 2.89, 2.89, 2.89, 2.89, 2.89, 2.89], "Sc": [2.89, 2.89, 2.89, 2.89]}, "next_atom_beyond_those_A": 4.09, "Voronoi_volume_A3": 17.1}, "nearest_atom_to_that_site_now_A": 2.54, "over_the_lowest_form_eV": {"r²SCAN": 3.81}}], "main_hops": [{"hop": 1, "between_forms": ["A", "B"], "atoms_that_move_A": [["Al", 2.56]], "Al_at_the_top": {"neighbours_A": {"Al": [2.62, 2.62, 2.62, 2.62, 2.92, 2.92]}, "next_atom_beyond_those_A": 3.34, "Voronoi_volume_A3": 20.1, "Bader_charge_e": -0.18}, "top_over_its_two_ends_eV": {"r²SCAN": [1.68, 0.07]}, "top_over_the_lowest_form_eV": {"r²SCAN": 1.68}}, {"hop": 2, "between_forms": ["D", "B"], "atoms_that_move_A": [["Sc", 2.65]], "Sc_at_the_top": {"neighbours_A": {"Al": [2.69, 2.69, 2.72, 2.72, 2.99, 3.11, 3.22], "Sc": [3.3]}, "next_atom_beyond_those_A": 3.64, "Voronoi_volume_A3": 21.7, "Bader_charge_e": 1.27}, "top_over_its_two_ends_eV": {"r²SCAN": [0.47, 1.71]}, "top_over_the_lowest_form_eV": {"r²SCAN": 3.32}}, {"hop": 3, "between_forms": ["I", "D"], "atoms_that_move_A": [["Al", 2.39]], "Al_at_the_top": {"neighbours_A": {"Al": [2.61, 2.61, 2.64, 2.64, 2.93, 3.19], "Sc": [2.89]}, "next_atom_beyond_those_A": 3.32, "Voronoi_volume_A3": 20.2, "Bader_charge_e": -0.13}, "top_over_its_two_ends_eV": {"r²SCAN": [0.07, 1.02]}, "top_over_the_lowest_form_eV": {"r²SCAN": 3.87}}], "lowest_route_in_any_direction": {"hops_in_a_repeat": 6, "repeat_A": 4.09, "highest_hop": 3, "migration_barrier_eV": {"r²SCAN": 3.87, "PBEsol": 3.52, "RPBE": 3.23}}}], "at_the_boundary": [{"defect": "the Sc vacancy", "searched": {"PET-MAD": {"starts": 786, "forms": 277, "paths": 748}, "r²SCAN": {"forms": 12, "paths": 5, "further_tops_looked_at": 8}}, "forms": [{"form": "A", "emptiest_Sc_site_before_it_was_emptied": {"height_A": 2.98, "neighbours_A": {"Al": [2.85, 2.85, 2.88, 2.88, 2.88, 2.89, 2.89, 2.89, 2.89, 2.9, 2.94]}, "next_atom_beyond_those_A": 3.94, "Voronoi_volume_A3": 18.4}, "nearest_atom_to_that_site_now_A": 2.66, "over_the_lowest_form_eV": {"r²SCAN": 0.0}}, {"form": "B", "emptiest_Sc_site_before_it_was_emptied": {"height_A": 0.87, "neighbours_A": {"Al": [2.92, 2.92, 2.96, 2.96, 3.04, 3.06, 3.06, 3.07, 3.07, 3.11, 3.24, 3.31, 3.31]}, "next_atom_beyond_those_A": 4.0, "Voronoi_volume_A3": 20.7}, "nearest_atom_to_that_site_now_A": 2.76, "over_the_lowest_form_eV": {"r²SCAN": 0.36}}, {"form": "C", "emptiest_Sc_site_before_it_was_emptied": {"height_A": 2.98, "neighbours_A": {"Al": [2.85, 2.85, 2.88, 2.88, 2.88, 2.89, 2.89, 2.89, 2.89, 2.9, 2.94]}, "next_atom_beyond_those_A": 3.94, "Voronoi_volume_A3": 18.4}, "nearest_atom_to_that_site_now_A": 2.48, "host_atoms_well_off_their_sites": 1, "over_the_lowest_form_eV": {"r²SCAN": 0.52}}, {"form": "D", "emptiest_Sc_site_before_it_was_emptied": {"height_A": 0.87, "neighbours_A": {"Al": [2.92, 2.92, 2.96, 2.96, 3.04, 3.06, 3.06, 3.07, 3.07, 3.11, 3.24, 3.31, 3.31]}, "next_atom_beyond_those_A": 4.0, "Voronoi_volume_A3": 20.7}, "nearest_atom_to_that_site_now_A": 2.01, "host_atoms_well_off_their_sites": 1, "over_the_lowest_form_eV": {"r²SCAN": 0.56}}, {"form": "E", "emptiest_Sc_site_before_it_was_emptied": {"height_A": 0.87, "neighbours_A": {"Al": [2.92, 2.92, 2.96, 2.96, 3.04, 3.06, 3.06, 3.07, 3.07, 3.11, 3.24, 3.31, 3.31]}, "next_atom_beyond_those_A": 4.0, "Voronoi_volume_A3": 20.7}, "nearest_atom_to_that_site_now_A": 2.27, "host_atoms_well_off_their_sites": 1, "over_the_lowest_form_eV": {"r²SCAN": 0.62}}, {"form": "F", "atoms_between_sites": ["Al"], "element_of_the_empty_site": "Al", "emptiest_Al_site_before_it_was_emptied": {"height_A": 2.25, "neighbours_A": {"Al": [2.6, 2.72, 2.72, 2.74, 2.75, 3.07], "Sc": [2.88, 2.88, 2.92, 2.92]}, "next_atom_beyond_those_A": 3.82, "Voronoi_volume_A3": 17.2}, "nearest_atom_to_that_site_now_A": 1.87, "host_atoms_well_off_their_sites": 1, "over_the_lowest_form_eV": {"r²SCAN": 0.8}}, {"form": "G", "atoms_between_sites": ["Al", "Al"], "element_of_the_empty_site": "Al", "emptiest_Al_site_before_it_was_emptied": {"height_A": 0.22, "neighbours_A": {"Al": [2.56, 2.6, 2.69, 2.76, 2.76, 2.86], "Sc": [3.07, 3.07, 3.31, 3.31]}, "next_atom_beyond_those_A": 3.94, "Voronoi_volume_A3": 18.8}, "nearest_atom_to_that_site_now_A": 1.94, "host_atoms_well_off_their_sites": 1, "over_the_lowest_form_eV": {"r²SCAN": 0.8}}, {"form": "H", "emptiest_Sc_site_before_it_was_emptied": {"height_A": 0.87, "neighbours_A": {"Al": [2.92, 2.92, 2.96, 2.96, 3.04, 3.06, 3.06, 3.07, 3.07, 3.11, 3.24, 3.31, 3.31]}, "next_atom_beyond_those_A": 4.0, "Voronoi_volume_A3": 20.7}, "nearest_atom_to_that_site_now_A": 2.77, "host_atoms_well_off_their_sites": 2, "over_the_lowest_form_eV": {"r²SCAN": 1.5}}, {"form": "I", "emptiest_Sc_site_before_it_was_emptied": {"height_A": 0.87, "neighbours_A": {"Al": [2.92, 2.92, 2.96, 2.96, 3.04, 3.06, 3.06, 3.07, 3.07, 3.11, 3.24, 3.31, 3.31]}, "next_atom_beyond_those_A": 4.0, "Voronoi_volume_A3": 20.7}, "nearest_atom_to_that_site_now_A": 1.88, "host_atoms_well_off_their_sites": 3, "over_the_lowest_form_eV": {"r²SCAN": 1.93}}, {"form": "J", "antisites": ["Al on Sc, 3.0 Å from the empty site", "Al on Sc, 3.0 Å from the empty site"], "atoms_between_sites": ["Sc"], "element_of_the_empty_site": "Al", "emptiest_Al_site_before_it_was_emptied": {"height_A": 1.26, "neighbours_A": {"Al": [2.56, 2.69, 2.75, 2.77, 2.77, 3.07], "Sc": [2.85, 2.85, 2.96, 2.96]}, "next_atom_beyond_those_A": 3.89, "Voronoi_volume_A3": 17.1}, "nearest_atom_to_that_site_now_A": 1.37, "host_atoms_well_off_their_sites": 1, "over_the_lowest_form_eV": {"r²SCAN": 1.96}}, {"form": "K", "antisites": ["Al on Sc, 4.1 Å from the empty site"], "atoms_between_sites": ["Al", "Sc"], "element_of_the_empty_site": "Sc", "emptiest_Sc_site_before_it_was_emptied": {"height_A": 0.87, "neighbours_A": {"Al": [2.92, 2.92, 2.96, 2.96, 3.04, 3.06, 3.06, 3.07, 3.07, 3.11, 3.24, 3.31, 3.31]}, "next_atom_beyond_those_A": 4.0, "Voronoi_volume_A3": 20.7}, "nearest_atom_to_that_site_now_A": 1.55, "host_atoms_well_off_their_sites": 2, "over_the_lowest_form_eV": {"r²SCAN": 2.02}}], "main_hops": [{"hop": 1, "between_forms": ["B", "H"], "atoms_that_move_A": [["Al", 2.47], ["Al", 2.39], ["Al", 1.47]], "Al_at_the_top": {"height_A": 0.51, "neighbours_A": {"Al": [2.58, 2.71, 2.72, 2.81, 2.84, 2.89, 2.9], "Sc": [2.74, 2.75, 2.79]}, "next_atom_beyond_those_A": 3.39, "Voronoi_volume_A3": 16.2}, "top_over_its_two_ends_eV": {"r²SCAN": [1.3, 0.16]}, "top_over_the_lowest_form_eV": {"r²SCAN": 1.65}}, {"hop": 2, "between_forms": ["K", "J"], "atoms_that_move_A": [["Al", 1.46]], "Al_at_the_top": {"height_A": 0.63, "neighbours_A": {"Al": [2.62, 2.62, 2.62, 2.63, 2.66, 2.83, 3.26], "Sc": [2.95, 2.99, 3.32]}, "next_atom_beyond_those_A": 3.72, "Voronoi_volume_A3": 17.9}, "top": "Its higher end, as no barrier was found between the two.", "top_over_its_two_ends_eV": {"r²SCAN": [0.0, 0.06]}, "top_over_the_lowest_form_eV": {"r²SCAN": 2.02}}, {"hop": 3, "between_forms": ["H", "I"], "atoms_that_move_A": [["Al", 1.72], ["Sc", 1.49], ["Al", 0.96], ["Al", 0.88]], "Al_at_the_top": {"height_A": 0.05, "neighbours_A": {"Al": [2.66, 2.72, 2.8, 3.04, 3.07, 3.28], "Sc": [2.97, 3.05, 3.23]}, "next_atom_beyond_those_A": 3.69, "Voronoi_volume_A3": 22.8}, "top_over_its_two_ends_eV": {"r²SCAN": [0.55, 0.13]}, "top_over_the_lowest_form_eV": {"r²SCAN": 2.05}}, {"hop": 4, "between_forms": ["K", "I"], "atoms_that_move_A": [["Al", 1.89]], "Al_at_the_top": {"height_A": 0.24, "neighbours_A": {"Al": [2.7, 2.76, 2.81, 3.09, 3.17, 3.29, 3.4], "Sc": [2.85, 3.09]}, "next_atom_beyond_those_A": 3.45, "Voronoi_volume_A3": 22.0}, "top_over_its_two_ends_eV": {"r²SCAN": [0.13, 0.23]}, "top_over_the_lowest_form_eV": {"r²SCAN": 2.15}}, {"hop": 5, "between_forms": ["B", "B"], "atoms_that_move_A": [["Sc", 4.88]], "Sc_at_the_top": {"height_A": 0.42, "neighbours_A": {"Al": [2.7, 2.83, 2.83, 2.94, 2.95, 3.03, 3.03, 3.22, 3.22, 3.57], "Sc": [3.03]}, "next_atom_beyond_those_A": 4.09, "Voronoi_volume_A3": 22.4}, "top_over_its_two_ends_eV": {"r²SCAN": [2.23, 2.23]}, "top_over_the_lowest_form_eV": {"r²SCAN": 2.59}}], "lowest_route_along_[001]": {"hops_in_a_repeat": 8, "repeat_A": {"[001]": 4.09, "[1-20]": 0.0}, "highest_hop": 4, "migration_barrier_eV": {"r²SCAN": 2.15, "PBEsol": 1.77, "RPBE": 1.74}}, "lowest_route_along_[1-20]": {"hops_in_a_repeat": 2, "repeat_A": {"[001]": 0.0, "[1-20]": 9.14}, "highest_hop": 5, "migration_barrier_eV": {"r²SCAN": 2.59, "PBEsol": 2.4, "RPBE": 2.26}}}], "result": {"in the perfect crystal": {"migration_barrier_eV": {"r²SCAN": 3.87, "PBEsol": 3.52, "RPBE": 3.23}}, "along [001]": {"migration_barrier_eV": {"r²SCAN": 2.15, "PBEsol": 1.77, "RPBE": 1.74}}, "along [1-20]": {"migration_barrier_eV": {"r²SCAN": 2.59, "PBEsol": 2.4, "RPBE": 2.26}}, "segregation_energy_eV_negative_if_bound": {"r²SCAN": -0.32, "PBEsol": -0.28, "RPBE": -0.25}, "easiest_top_over_the_lowest_state_in_the_perfect_crystal_eV": {"r²SCAN": 1.83, "PBEsol": 1.49, "RPBE": 1.48}, "easiest_direction_less_the_perfect_crystal_eV": {"r²SCAN": -1.72, "PBEsol": -1.75, "RPBE": -1.49}, "agreement": "The methods agree on the sign. In r²SCAN, PBEsol and RPBE the migration barrier is lower along the boundary. They span 0.26 eV, or 15% of the largest.", "with_the_segregation_energy_counted": {"about": "That difference plus the segregation energy is the change in the activation energy of the flux that this defect carries, while it's dilute and in equilibrium with the perfect crystal. A strongly bound one soon fills its sites, and then gains less. Another defect may carry more.", "easiest_direction_less_the_perfect_crystal_eV": {"r²SCAN": -2.04, "PBEsol": -2.03, "RPBE": -1.75}, "agreement": "The methods agree on the sign. In r²SCAN, PBEsol and RPBE that flux has a lower activation energy along the boundary. They span 0.29 eV, or 14% of the largest."}, "log10_rates": {"about": "The common logarithm of (kT/h) exp(−E/kT), per second, with that migration barrier as E. The prefactor is assumed, and entropies and correlation are left out, so it may be off by a few powers of ten. It's for a defect that is already there.", "at_100_C": {"easiest direction": {"r²SCAN": -16.1, "PBEsol": -11.0, "RPBE": -10.6, "spread": 5.5}, "perfect crystal": {"r²SCAN": -39.4, "PBEsol": -34.7, "RPBE": -30.7, "spread": 8.7}}, "at_400_C": {"easiest direction": {"r²SCAN": -2.9, "PBEsol": -0.1, "RPBE": 0.1, "spread": 3.0}, "perfect crystal": {"r²SCAN": -15.8, "PBEsol": -13.2, "RPBE": -11.0, "spread": 4.8}}}}, "structures": {"of": "the Sc vacancy, at the boundary, relaxed in r²SCAN", "cell_A": [[12.2598, 0.0, 0.0], [0.0, 9.1379, 0.0], [0.0, 0.0, 26.415]], "boundary_at_z_A": 13.21, "symbols": "Al Al Al Al Al Al Al Al Al Al Al Al Al Al Al Al Al Al Sc Sc Sc Sc Sc Sc Al Al Al Al Al Al Al Al Al Al Al Al Al Al Al Al Al Al Al Al Al Al Al Al Al Al Al Al Al Al Al Al Al Al Al Al Al Al Al Al Al Al Al Al Al Al Al Al Al Al Al Al Al Al Al Al Al Al Al Al Al Al Al Al Al Al Al Al Al Al Al Al Al Al Al Al Al Al Al Al Al Al Al Al Al Al Al Al Al Al Al Al Al Al Al Al Al Al Al Al Al Al Al Al Al Al Al Al Sc Sc Sc Sc Sc Sc Sc Sc Sc Sc Sc Sc Sc Sc Sc Sc Sc Sc Sc Sc Sc Sc Sc Sc Sc Sc Sc Sc Sc Sc Sc Sc Sc Sc Sc", "lowest_form_A": [[2.04, 1.54, 0.22], [2.04, 4.02, 1.26], [0.0, 2.27, 1.93], [0.0, 6.84, 24.49], [2.04, 8.59, 25.15], [2.04, 6.11, 26.2], [6.13, 1.54, 0.22], [6.13, 4.02, 1.26], [4.09, 2.27, 1.93], [4.09, 6.84, 24.49], [6.13, 8.59, 25.15], [6.13, 6.11, 26.2], [10.22, 1.54, 0.22], [10.22, 4.02, 1.26], [8.17, 2.27, 1.93], [8.17, 6.84, 24.49], [10.22, 8.59, 25.15], [10.22, 6.11, 26.2], [0.0, 8.48, 0.87], [0.0, 3.91, 25.54], [4.09, 8.48, 0.87], [4.09, 3.91, 25.54], [8.17, 8.48, 0.87], [8.17, 3.91, 25.54], [2.05, 6.93, 2.26], [2.05, 0.46, 2.86], [-0.0, 7.8, 3.83], [2.04, 3.2, 3.88], [2.05, 5.93, 4.81], [2.03, 8.69, 5.66], [-0.0, 4.11, 5.7], [2.03, 2.29, 6.61], [-0.0, 0.44, 7.57], [2.04, 5.04, 7.55], [1.99, 7.8, 8.43], [1.99, 1.35, 9.32], [-0.0, 5.99, 9.38], [2.02, 4.12, 10.34], [1.96, 6.85, 10.95], [-0.0, 2.24, 11.21], [1.91, 0.46, 11.84], [2.0, 2.97, 12.97], [2.03, 7.6, 13.44], [2.04, 5.1, 14.45], [-0.0, 6.86, 15.13], [2.04, 2.24, 15.46], [2.04, 8.7, 16.06], [0.0, 1.36, 17.04], [2.04, 5.95, 17.07], [2.04, 3.23, 18.02], [2.04, 0.46, 18.85], [-0.0, 5.04, 18.91], [2.04, 6.86, 19.8], [-0.0, 8.69, 20.7], [2.04, 4.12, 20.76], [2.04, 1.36, 21.6], [2.04, 7.77, 22.53], [-0.0, 3.23, 22.58], [2.04, 5.03, 23.55], [2.04, 2.36, 24.16], [6.13, 6.93, 2.26], [6.13, 0.46, 2.87], [4.09, 7.8, 3.83], [6.13, 3.2, 3.89], [6.13, 5.93, 4.82], [6.13, 8.7, 5.66], [4.08, 4.11, 5.71], [6.13, 2.29, 6.61], [4.08, 0.46, 7.52], [6.13, 5.03, 7.57], [6.13, 7.78, 8.4], [6.13, 1.38, 9.32], [4.06, 5.93, 9.39], [6.13, 4.09, 10.34], [6.13, 6.76, 10.95], [4.05, 2.27, 11.28], [6.13, 0.58, 11.94], [6.13, 3.04, 12.98], [6.13, 7.62, 13.4], [6.13, 5.15, 14.44], [4.08, 6.88, 15.11], [6.13, 2.22, 15.45], [6.13, 8.69, 16.04], [4.09, 1.36, 17.02], [6.13, 5.95, 17.08], [6.13, 3.22, 18.01], [6.13, 0.46, 18.84], [4.09, 5.04, 18.91], [6.13, 6.86, 19.8], [4.09, 8.69, 20.7], [6.13, 4.12, 20.76], [6.13, 1.36, 21.6], [6.13, 7.77, 22.53], [4.08, 3.23, 22.58], [6.13, 5.03, 23.55], [6.13, 2.36, 24.16], [10.22, 6.93, 2.26], [10.22, 0.46, 2.86], [8.17, 7.8, 3.83], [10.21, 3.2, 3.88], [10.21, 5.93, 4.81], [10.22, 8.69, 5.66], [8.17, 4.12, 5.71], [10.22, 2.29, 6.61], [8.18, 0.46, 7.52], [10.22, 5.04, 7.55], [10.26, 7.8, 8.43], [10.26, 1.35, 9.32], [8.2, 5.93, 9.39], [10.24, 4.12, 10.33], [10.29, 6.85, 10.95], [8.2, 2.27, 11.27], [10.35, 0.45, 11.84], [10.26, 2.97, 12.97], [10.23, 7.6, 13.44], [10.21, 5.1, 14.45], [8.18, 6.88, 15.11], [10.22, 2.24, 15.46], [10.22, 8.7, 16.06], [8.17, 1.36, 17.02], [10.22, 5.95, 17.07], [10.21, 3.23, 18.02], [10.22, 0.46, 18.85], [8.17, 5.04, 18.9], [10.21, 6.86, 19.8], [8.17, 8.69, 20.7], [10.22, 4.12, 20.76], [10.22, 1.36, 21.6], [10.21, 7.77, 22.53], [8.17, 3.23, 22.58], [10.21, 5.03, 23.55], [10.22, 2.36, 24.16], [0.0, 5.03, 2.98], [-0.0, 1.39, 4.74], [-0.0, 6.85, 6.58], [-0.0, 3.21, 8.44], [-0.0, 5.18, 12.33], [-0.0, 0.7, 14.09], [0.0, 4.12, 16.18], [-0.0, 7.76, 17.94], [-0.0, 2.3, 19.81], [-0.0, 5.96, 21.67], [0.0, 0.46, 23.44], [4.09, 5.03, 2.97], [4.08, 1.39, 4.76], [4.09, 6.86, 6.61], [4.07, 3.2, 8.47], [4.09, 8.68, 10.24], [4.06, 5.18, 12.31], [4.06, 0.7, 14.04], [4.09, 4.13, 16.17], [4.09, 7.76, 17.94], [4.09, 2.29, 19.8], [4.09, 5.96, 21.67], [4.09, 0.46, 23.44], [8.17, 5.03, 2.98], [8.18, 1.39, 4.76], [8.17, 6.86, 6.61], [8.19, 3.2, 8.47], [8.16, 8.68, 10.24], [8.2, 5.18, 12.31], [8.2, 0.7, 14.04], [8.16, 4.13, 16.18], [8.17, 7.76, 17.94], [8.17, 2.3, 19.8], [8.17, 5.96, 21.66], [8.17, 0.46, 23.44]], "top_of_the_easiest_route_A": [[2.04, 1.54, 0.22], [2.04, 4.02, 1.26], [0.0, 2.27, 1.93], [0.0, 6.84, 24.49], [2.04, 8.59, 25.15], [2.04, 6.11, 26.2], [6.13, 1.54, 0.22], [6.13, 4.02, 1.26], [4.09, 2.27, 1.93], [4.09, 6.84, 24.49], [6.13, 8.59, 25.15], [6.13, 6.11, 26.2], [10.22, 1.54, 0.22], [10.22, 4.02, 1.26], [8.17, 2.27, 1.93], [8.17, 6.84, 24.49], [10.22, 8.59, 25.15], [10.22, 6.11, 26.2], [0.0, 8.48, 0.87], [0.0, 3.91, 25.54], [4.09, 8.48, 0.87], [4.09, 3.91, 25.54], [8.17, 8.48, 0.87], [8.17, 3.91, 25.54], [2.04, 6.92, 2.26], [2.04, 0.45, 2.87], [-0.01, 7.78, 3.85], [2.04, 3.18, 3.89], [2.04, 5.91, 4.83], [2.03, 8.66, 5.7], [-0.01, 4.09, 5.71], [2.03, 2.25, 6.62], [-0.02, 0.41, 7.58], [2.02, 5.0, 7.57], [1.99, 7.74, 8.5], [2.02, 1.32, 9.36], [-0.02, 5.85, 9.41], [2.02, 4.09, 10.34], [1.89, 6.65, 11.1], [0.07, 2.4, 11.29], [2.04, 0.66, 11.96], [2.14, 3.09, 13.05], [2.21, 7.76, 13.44], [2.06, 5.3, 14.39], [0.02, 7.0, 15.09], [2.06, 2.29, 15.51], [2.07, 8.75, 16.08], [-0.04, 1.46, 17.0], [2.05, 5.99, 17.06], [2.05, 3.29, 17.99], [2.05, 0.52, 18.83], [0.0, 5.08, 18.85], [2.04, 6.89, 19.78], [0.0, 8.72, 20.69], [2.05, 4.16, 20.73], [2.05, 1.39, 21.59], [2.04, 7.79, 22.52], [0.0, 3.25, 22.57], [2.04, 5.05, 23.54], [2.04, 2.37, 24.15], [6.13, 6.91, 2.26], [6.13, 0.45, 2.87], [4.08, 7.78, 3.85], [6.12, 3.18, 3.89], [6.12, 5.91, 4.83], [6.12, 8.66, 5.68], [4.08, 4.1, 5.72], [6.12, 2.26, 6.61], [4.07, 0.42, 7.55], [6.12, 5.01, 7.58], [6.13, 7.77, 8.44], [6.12, 1.34, 9.33], [4.02, 5.89, 9.4], [6.13, 4.12, 10.33], [6.11, 6.74, 10.93], [4.11, 2.34, 11.26], [6.14, 0.62, 11.92], [6.19, 3.08, 13.02], [5.71, 7.74, 13.35], [6.4, 5.31, 14.24], [4.09, 6.94, 15.22], [6.18, 2.24, 15.49], [6.13, 8.72, 16.07], [4.11, 1.41, 17.05], [6.15, 6.01, 17.02], [6.14, 3.28, 18.0], [6.15, 0.51, 18.84], [4.1, 5.07, 18.87], [6.14, 6.89, 19.79], [4.09, 8.72, 20.7], [6.14, 4.16, 20.75], [6.14, 1.39, 21.59], [6.13, 7.79, 22.52], [4.09, 3.25, 22.58], [6.13, 5.05, 23.54], [6.13, 2.37, 24.15], [10.21, 6.91, 2.26], [10.21, 0.45, 2.87], [8.17, 7.78, 3.85], [10.21, 3.18, 3.89], [10.21, 5.91, 4.83], [10.21, 8.66, 5.7], [8.16, 4.09, 5.72], [10.21, 2.25, 6.62], [8.18, 0.42, 7.54], [10.21, 4.98, 7.57], [10.22, 7.72, 8.5], [10.21, 1.35, 9.37], [8.21, 5.85, 9.47], [10.23, 3.97, 10.37], [10.33, 6.44, 11.19], [8.11, 2.35, 11.23], [10.2, 1.2, 12.23], [-0.14, 4.65, 12.97], [10.42, 7.91, 13.32], [8.33, 6.91, 15.2], [8.12, 6.91, 12.6], [10.19, 2.34, 15.21], [10.25, 8.81, 16.06], [8.23, 1.4, 17.02], [10.24, 6.0, 16.99], [10.24, 3.26, 17.94], [10.23, 0.51, 18.85], [8.19, 5.08, 18.89], [10.23, 6.89, 19.77], [8.19, 8.72, 20.7], [10.23, 4.16, 20.73], [10.22, 1.4, 21.59], [10.22, 7.8, 22.52], [8.18, 3.25, 22.58], [10.22, 5.05, 23.54], [10.22, 2.37, 24.16], [-0.0, 5.02, 2.98], [-0.0, 1.37, 4.77], [-0.02, 6.83, 6.62], [0.0, 3.14, 8.44], [-0.12, 8.67, 10.46], [0.12, 0.73, 14.12], [-0.02, 4.21, 16.02], [0.01, 7.83, 17.93], [0.0, 2.34, 19.79], [0.01, 5.99, 21.65], [0.0, 0.47, 23.44], [4.08, 5.02, 2.98], [4.08, 1.36, 4.77], [4.07, 6.83, 6.63], [4.07, 3.16, 8.45], [4.06, 8.64, 10.34], [4.11, 5.21, 12.31], [4.11, 0.84, 14.09], [4.14, 4.17, 16.07], [4.1, 7.8, 17.96], [4.1, 2.34, 19.8], [4.09, 5.98, 21.65], [4.09, 0.47, 23.44], [8.17, 5.02, 2.99], [8.17, 1.37, 4.77], [8.18, 6.83, 6.63], [8.15, 3.15, 8.43], [8.26, 8.68, 10.33], [9.31, 4.27, 13.22], [8.07, 0.6, 14.09], [8.18, 4.16, 16.2], [8.2, 7.81, 17.94], [8.19, 2.34, 19.79], [8.18, 5.98, 21.65], [8.18, 0.47, 23.44]]}, "run_times": ["search for forms and paths on the learned potential PET-MAD (167 atoms): 14,200 s on 16 vCPUs (AMD EPYC).", "r²SCAN relaxations of forms, paths and saddles in the DFT code, 28 runs (107 to 167 atoms): 114 to 2,178 s each on 8 vCPUs (AMD EPYC, Intel Xeon).", "search for forms and paths on the learned potential PET-MAD, 11 runs (107 to 167 atoms): 4 to 1,079 s each on 8 vCPUs (AMD EPYC).", "r²SCAN single point, with a search for lower electronic states, in the DFT code, 12 runs (167 to 168 atoms): 347 to 1,155 s each on 16 vCPUs (AMD EPYC, Intel Xeon).", "r²SCAN single point, with a search for lower electronic states, in the DFT code, 4 runs (167 atoms): 28 to 31 s each on one H100.", "PBEsol stresses of the perfect crystal, for its lattice, in the DFT code (4 atoms): 5 s on 16 vCPUs (AMD EPYC).", "PBEsol single point, with a search for lower electronic states, in the DFT code, 3 runs (167 atoms): 236 to 250 s each on 16 vCPUs (AMD EPYC, Intel Xeon).", "RPBE stresses of the perfect crystal, for its lattice, in the DFT code (4 atoms): 5 s on 16 vCPUs (AMD EPYC).", "RPBE single point, with a search for lower electronic states, in the DFT code, 3 runs (167 atoms): 253 to 741 s each on 16 vCPUs (Intel Xeon).", "PBEsol single point, with a search for lower electronic states, in the DFT code (168 atoms): 15 s on one H200.", "RPBE single point, with a search for lower electronic states, in the DFT code (168 atoms): 15 s on one H200.", "r²SCAN single point, with a search for lower electronic states, in the DFT code, 13 runs (107 to 108 atoms): 149 to 341 s each on 8 vCPUs (AMD EPYC).", "PBEsol single point, with a search for lower electronic states, in the DFT code, 3 runs (107 to 108 atoms): 74 to 85 s each on 8 vCPUs (AMD EPYC).", "RPBE single point, with a search for lower electronic states, in the DFT code, 3 runs (107 to 108 atoms): 95 to 136 s each on 8 vCPUs (AMD EPYC)."]}